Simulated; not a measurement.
{"property": "how strain changes a point defect's energies", "host": "zinc-blende ZnS", "formula": "ZnS", "defect": "an interstitial H paired with an interstitial H", "symbol": "H_i–H_i", "method": "Plane-wave PAW DFT, in a supercell of 256 sites with one k-point away from Γ, Gaussian smearing of 0.01 eV and no symmetry, at 0 K and without vibrations, dispersion or spin–orbit coupling. Each charge starts from its own lowest site, structure and spin, which a search of many sites, rebonded shapes and random moves had found in r²SCAN and HSE06, without strain and with an older build. Other low shapes or spins were tried again here, and any that came lower was taken. HSE06 relaxed the atoms to 0.005 eV/Å without strain, and to 0.01 at each strain of the series. DD-r²SCAN and r²SCAN each moved the atoms again, without strain. Each method has its own lattice and elastic constants, and its cutoff's middle is 510 eV in HSE06, 570 eV in DD-r²SCAN and 570 eV in r²SCAN. DD-r²SCAN is a dielectric-dependent global hybrid on r²SCAN, whose 18.4% of exact exchange is the inverse of r²SCAN's optical permittivity. G₀W₀ gives only the slope of the host's gap, on r²SCAN's orbitals and lattice and among 6×6×6 k-points. Each relaxed cell was searched for lower electronic states. A strained one starts from the unstrained structure and magnetic order, so another form may come lower under strain. Dipoles come from the stress less the perfect supercell's, averaged over the defect's own symmetry. Charged formation energies have Kumagai and Oba's correction, with r²SCAN's static permittivity and its slope in the strain. Their dipoles take the band edge's own slope, in place of the program's estimated offset.", "known_error": "Against measurements, and as a share of their mean size, HSE06 missed the volumes of 12 dopants in Si, Ge, GaAs and diamond by 20% on average, the pressure shifts of 16 levels in Si, Ge, GaAs and InP by 19%, and the traceless dipoles of 6 defects in Si and diamond by 26%, with every clear sign right. Most of those levels' shifts are largely the band's own. No other host was checked, and so no oxide or nitride.", "definitions": "Strain and stress are positive in tension. The conventional cell's a lies along x and its b in the plane of x and y, and tensors are listed as xx, yy, zz, yz, xz and xy. The elastic dipole is minus the formation energy's slope in the strain, with the atoms' chemical potentials fixed. The relaxation volume is that energy's slope in the pressure, where 1 Å³ is 6.24 meV/GPa. It's the crystal's change of volume at a fixed number of sites. An atom's listed neighbours are only its nearest, and may leave out bonds that are over about a tenth longer. A charged defect's values depend on where its electrons go, and have the Fermi level tied to the valence band's top unless they name the conduction band. Where a strain splits either edge, dipoles and slopes take its mean, while the series takes the highest valence state and the lowest conduction one. Under biaxial strain the crystal is a film on the named plane with a free face, and under uniaxial stress a bar along the named direction with free sides, both by linear elasticity. Slopes are for the printed orientation under each equivalent plane or direction. The series takes at each sign the one that lowers the energy most, as if the defect could turn. Each charge is oriented and turned by itself, so the difference of two charges' printed slopes needn't be a level's.", "notes": ["At the charge +2: In the search this pair lay above its separated parts at every Fermi level, so it isn't bound, and would last only while they can't move."], "host_crystal": {"space_group": "F-43m", "a_b_c_Å": {"HSE06": [5.425, 5.425, 5.425], "DD-r²SCAN": [5.393, 5.393, 5.393], "r²SCAN": [5.39, 5.39, 5.39]}, "volume_per_atom_Å3": {"HSE06": 19.96, "DD-r²SCAN": 19.61, "r²SCAN": 19.58}, "bulk_modulus_GPa": {"HSE06": 75, "DD-r²SCAN": 80, "r²SCAN": 79}, "elastic_constants_in_HSE06_GPa": {"C11": 103, "C12": 61, "C44": 48}, "band_gap_eV": {"HSE06": 3.28, "DD-r²SCAN": 3.93, "r²SCAN": 2.71}, "gap_under_pressure_meV_per_GPa": {"HSE06": 63.2, "DD-r²SCAN": 61.7, "r²SCAN": 58.5, "G₀W₀": 63.8}, "dipole_to_add_per_unit_charge_for_the_conduction_band_in_HSE06_eV": [4.7, 4.7, 4.7, 0.0, 0.0, 0.0]}, "states": [{"charge": 2, "net_spin_μB": 0, "structure_in_HSE06": {"point_group_within_0.04_Å": "1", "in_words": "One H lies between the sites, with 1 S at 1.34 Å. A second has the same distances. The host's other largest moves are Zn by 0.78 Å, Zn by 0.58 Å, S by 0.40 Å and S by 0.37 Å.", "nearest_atoms_Å": ["H 0.29 -0.59 -1.20", "H -0.29 0.59 1.20", "S -0.94 1.40 0.35", "S -0.49 -1.37 -1.96", "Zn 1.14 -0.67 2.33", "Zn -2.39 -3.27 -3.88"]}, "Bader_charges_and_volumes_in_HSE06": "H +0.04 e and 4.6 Å³; H -0.05 e and 6.1 Å³; the perfect host's S -0.98 e and 26.7 Å³; the perfect host's Zn +0.98 e and 13.2 Å³", "elastic_dipole_eV": {"HSE06": [14.3, 13.9, 13.6, -0.7, 1.1, -1.3], "DD-r²SCAN": [14.6, 14.1, 13.8, -0.8, 0.9, -1.4], "r²SCAN": [14.4, 14.0, 13.7, -0.8, 0.8, -1.4]}, "relaxation_volume_Å3": {"HSE06": 29.7, "DD-r²SCAN": 28.3, "r²SCAN": 28.6}, "relaxation_volume_with_the_Fermi_level_at_the_conduction_band_Å3": {"HSE06": 50.0, "DD-r²SCAN": 48.1, "r²SCAN": 47.3}, "slopes_of_the_formation_energy": {"meV_per_%_of_biaxial_strain": {"(0 0 1)": {"HSE06": -122, "DD-r²SCAN": -121, "r²SCAN": -119}, "(0 1 0)": {"HSE06": -115, "DD-r²SCAN": -115, "r²SCAN": -114}, "(1 0 0)": {"HSE06": -107, "DD-r²SCAN": -104, "r²SCAN": -105}}, "meV_per_%_of_strain_under_uniaxial_stress": {"[1 1 0]": {"HSE06": -49, "DD-r²SCAN": -48, "r²SCAN": -48}, "[1 -1 0]": {"HSE06": -75, "DD-r²SCAN": -76, "r²SCAN": -75}, "[1 0 -1], [0 1 1]": {"HSE06": -47, "DD-r²SCAN": -48, "r²SCAN": -48}, "[0 1 -1]": {"HSE06": -62, "DD-r²SCAN": -61, "r²SCAN": -62}, "[1 0 1]": {"HSE06": -69, "DD-r²SCAN": -67, "r²SCAN": -66}}}}, {"charge": 0, "net_spin_μB": 0, "structure_in_HSE06": {"point_group_within_0.04_Å": "-42m", "in_words": "One H lies between the sites, with 1 H at 0.74 Å, 2 Zn at 2.22 Å, 1 S at 2.36 Å and 2 Zn at 2.63 to 2.64 Å. A second has the same distances.", "nearest_atoms_Å": ["H 0.00 -0.37 0.00", "H 0.00 0.37 0.00", "Zn -1.40 -1.37 1.40", "Zn 1.40 1.37 1.40", "Zn -1.40 1.37 -1.40", "Zn 1.40 -1.37 -1.40", "S 0.00 -2.73 0.00", "S 0.00 2.73 0.00"]}, "Bader_charges_and_volumes_in_HSE06": "H -0.04 e and 4.1 Å³; H -0.04 e and 4.1 Å³", "elastic_dipole_eV": {"HSE06": [3.3, 2.7, 3.3, 0.0, 0.0, 0.0], "DD-r²SCAN": [3.6, 3.0, 3.6, 0.0, 0.0, 0.0], "r²SCAN": [3.6, 3.0, 3.6, 0.0, 0.0, 0.0]}, "relaxation_volume_Å3": {"HSE06": 6.7, "DD-r²SCAN": 6.7, "r²SCAN": 6.9}, "slopes_of_the_formation_energy": {"meV_per_%_of_biaxial_strain": {"(0 0 1), (1 0 0)": {"HSE06": -21, "DD-r²SCAN": -23, "r²SCAN": -23}, "(0 1 0)": {"HSE06": -34, "DD-r²SCAN": -35, "r²SCAN": -35}}, "meV_per_%_of_strain_under_uniaxial_stress": {"[1 1 0], [1 -1 0], [0 1 1], [0 1 -1]": {"HSE06": -11, "DD-r²SCAN": -12, "r²SCAN": -12}, "[1 0 -1], [1 0 1]": {"HSE06": -17, "DD-r²SCAN": -18, "r²SCAN": -18}}}}], "levels": [{"transition": "(+2/0)", "above_the_valence_band_eV": {"HSE06": 0.78, "DD-r²SCAN": 0.88, "r²SCAN": 0.2}, "growth_of_its_distance_from_the_valence_band_meV_per_GPa": {"HSE06": -72, "DD-r²SCAN": -67, "r²SCAN": -68}, "growth_of_its_distance_from_the_conduction_band_meV_per_GPa": {"HSE06": 135, "DD-r²SCAN": 129, "r²SCAN": 126}}], "agreement_of_the_methods": "Each of the defect's volumes and slopes has 3 methods. Of the 17 that aren't close to zero, they agree on every sign, and their range is a median 3% of the largest size. They agree on the order of the charges' volumes. With r²SCAN in a supercell of 512 sites with its own shape and k-point, the relaxation volume of the charge +2 is 28.6 Å³ against 28.6, which differs by 0% of the host's volume per atom. Its dipole's components change by up to 0.0 eV and its principal values by 0.0, of at most 16.1. With r²SCAN in a supercell of 512 sites with its own shape and k-point, the relaxation volume of the charge 0 is 6.9 Å³ against 6.9, which differs by 0% of the host's volume per atom. Its dipole's components change by up to 0.0 eV and its principal values by 0.0, of at most 3.6.", "series_in_HSE06": {"hydrostatic_pressure": {"volume_change_%": [-1.5, 0.0, 1.5], "pressure_GPa": [1.16, 0.0, -1.09], "band_gap_eV": [3.356, 3.285, 3.214], "charge_+2": {"change_in_formation_energy_meV": [209, 0, -207], "the_same_at_the_conduction_band_meV": [352, 0, -348], "mean_distance_from_H_to_its_1_nearest_S_Å": [1.342, 1.341, 1.342]}, "charge_0": {"change_in_formation_energy_meV": [48, 0, -46], "mean_distance_from_H_to_its_1_nearest_H_Å": [0.743, 0.743, 0.743]}, "(+2/0)_above_the_valence_band_eV": [0.702, 0.783, 0.864]}, "biaxial_strain_on_(0 0 1)_unless_another_is_named": {"strain_%": [-2.0, -1.0, 0.0, 1.0, 2.0], "stress_GPa": [-1.97, -0.95, 0.0, 0.9, 1.75], "volume_change_per_unit_strain": 0.82, "band_gap_eV": [3.301, 3.295, 3.285, 3.195, 3.109], "rise_of_the_valence_top_beyond_its_mean_slope_meV": [58, 27, 0, 50, 95], "what_spin–orbit_coupling_would_add_to_that_rise_meV": [-1, 0, 0, -14, -19], "charge_+2": {"plane": ["(1 0 0)", "(1 0 0)", null, "(0 0 1)", "(0 0 1)"], "change_in_formation_energy_meV": [301, 155, 0, -27, -71], "the_same_at_the_conduction_band_meV": [334, 176, 0, -206, -422], "mean_distance_from_H_to_its_1_nearest_S_Å": [1.345, 1.344, 1.341, 1.343, 1.342]}, "charge_0": {"plane": ["(0 0 1)", "(0 0 1)", null, "(0 1 0)", "(0 1 0)"], "change_in_formation_energy_meV": [53, 24, 0, -32, -58], "mean_distance_from_H_to_its_1_nearest_H_Å": [0.743, 0.743, 0.743, 0.744, 0.745]}, "(+2/0)_above_the_valence_band_eV": [0.659, 0.717, 0.783, 0.78, 0.789]}, "uniaxial_stress_along_[1 1 0]_unless_another_is_named": {"strain_%": [-1.0, 0.0, 1.0], "stress_GPa": [-0.96, 0.0, 0.92], "volume_change_per_unit_strain": 0.42, "band_gap_eV": [3.261, 3.285, 3.238], "rise_of_the_valence_top_beyond_its_mean_slope_meV": [42, 0, 25], "what_spin–orbit_coupling_would_add_to_that_rise_meV": [-13, 0, -5], "charge_+2": {"direction": ["[0 1 1]", null, "[1 -1 0]"], "change_in_formation_energy_meV": [129, 0, -27], "the_same_at_the_conduction_band_meV": [82, 0, -120], "mean_distance_from_H_to_its_1_nearest_S_Å": [1.342, 1.341, 1.343]}, "charge_0": {"direction": ["[1 1 0]", null, "[1 0 -1]"], "change_in_formation_energy_meV": [11, 0, -17], "mean_distance_from_H_to_its_1_nearest_H_Å": [0.743, 0.743, 0.744]}, "(+2/0)_above_the_valence_band_eV": [0.724, 0.783, 0.788]}}, "run_times": ["r²SCAN relaxation and search for lower states of the perfect supercell, in the DFT code, 2 runs (256 to 512 atoms): 295 to 1,122 s each on 32 vCPUs (AMD EPYC, Intel Xeon).", "r²SCAN relaxation, in the DFT code, 4 runs (258 atoms): 158 to 299 s each on 16 vCPUs (AMD EPYC).", "HSE06 relaxation and search for lower states of the perfect supercell, in the DFT code (256 atoms): 72 s on one H200.", "HSE06 relaxation, in the DFT code, 2 runs (258 atoms): 23 to 24 s each on one H200.", "HSE06 relaxation and search for lower states, in the DFT code, 2 runs (258 atoms): 78 to 82 s each on one H200.", "HSE06 relaxations and searches for lower states under strain of the perfect supercell, in the DFT code, 8 runs (256 atoms): 132 to 263 s each on one H200.", "HSE06 relaxations and searches for lower states under strain, in the DFT code, 2 runs (258 atoms): 570 to 589 s each on one H200.", "DD-r²SCAN relaxation and search for lower states of the perfect supercell, in the DFT code (256 atoms): 98 s on one H200.", "DD-r²SCAN relaxation and search for lower states, in the DFT code, 2 runs (258 atoms): 104 to 134 s each on one H200.", "r²SCAN relaxation and search for lower states, in the DFT code, 4 runs (258 to 514 atoms): 261 to 2,372 s each on 32 vCPUs (AMD EPYC, Intel Xeon).", "r²SCAN relaxation and search for lower states of the perfect supercell, in the DFT code, in which at least one calculation stopped for want of memory (512 atoms): 430 s on 32 vCPUs (AMD EPYC).", "r²SCAN relaxation and search for lower states, in the DFT code, in which at least one calculation stopped for want of memory, 2 runs (514 atoms): 855 to 948 s each on 32 vCPUs (AMD EPYC)."]}